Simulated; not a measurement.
{"formula": "Ca2PtGa10", "space_group": "I4/mmm", "property": "plasma frequency and Fermi velocity", "method": {"name": "r²SCAN", "program": "The DFT code and BoltzTraP2 26.3.1", "known_error": "In our tests on 28 metals, its plasma frequencies missed the measured ones by 13% in the median and were mostly too high, most of all in the magnets Fe and FeSn, at 1.7 and 2.6 times the measured."}, "notes": ["BoltzTraP2 interpolated the bands from 3927 irreducible k-points. The sums over the Fermi surface are at 300 K, without spin–orbit coupling. The plasma frequency is Drude's, unscreened. All electrons are taken to have one mean free path λ, which isn't calculated. Correlations that make electrons heavier are left out."], "structure": {"cell": {"a": 4.277, "c": 27.288}, "sites": [["Ca", "4e", 0, 0, 0.1447], ["Pt", "2a", 0, 0, 0], ["Ga", "4d", 0, 0.5, 0.25], ["Ga", "4e", 0, 0, 0.304], ["Ga", "4e", 0, 0, 0.3935], ["Ga", "8g", 0, 0.5, 0.052]], "relaxed_in": "r²SCAN", "starting_structure": "a guess, made by putting other elements into another crystal's structure, and relaxing or resizing it with learned potentials"}, "values": {"plasma_frequency_eV": 5.02, "rms_fermi_velocity_1e5_m_per_s": 8.62, "resistivity_times_mean_free_path_1e-16_ohm_m2": 17.7, "lowest_plasma_frequency_eV": 3.34, "highest_plasma_frequency_eV": 5.68, "resistivity_times_mean_free_path_along_best_axis_1e-16_ohm_m2": 13.9, "resistivity_times_mean_free_path_along_worst_axis_1e-16_ohm_m2": 38.4}, "ground_state": {"method": "r²SCAN", "program": "dft", "energy_above_hull_meV_per_atom": 0, "magnetic_order": "none"}, "notes_on_the_results": {"notes": ["The plasma frequency is 5.68 eV in the ab plane and 3.34 along c, with a root mean square of 5.02. On their own k-mesh, these sums have 0.25 states per eV and atom at the Fermi level.", "The resistivity times λ is 13.9 × 10⁻¹⁶ Ω m² in the ab plane and 38.4 along c, with a harmonic mean of 17.7."]}, "run_times": {"this_property": ["r²SCAN single point with band energies, 12 runs (13 atoms, 243 k-points): from 8 s (bands at 40 k-points) to 63 s (bands at 1,963 k-points) on 16 vCPUs (AMD EPYC), summing to 6.6 min.", "BoltzTraP2, band interpolation and Boltzmann transport, 5 runs (13 atoms, 4 bands): from 4 s (40 irreducible k-points) to 16 s (1,380 irreducible k-points) on 4 vCPUs (AMD EPYC), summing to 39 s.", "BoltzTraP2, band interpolation and Boltzmann transport (13 atoms, 4 bands, 3,927 irreducible k-points): 59 s on 32 vCPUs (AMD EPYC).", "Together these used 2.3 vCPU-hours."]}}